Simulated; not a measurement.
{"material": "amorphous Si₆₂Al₂₃Ta₁₅ oxynitride with 10% N", "family": "silicate, aluminate and oxynitride glasses", "design": {"Al": 23, "Mg": 0, "Sr": 0, "La": 0, "Y": 0, "Sc": 0, "Ta": 15, "Ti": 0, "nitrogen": 10}, "nominal_atomic_percent": {"Si": 21.63, "Al": 8.02, "Ta": 5.23, "O": 58.6, "N": 6.51}, "method": "One small cell of this glass, which a learned potential quenched from the melt. r²SCAN in the DFT code relaxed the atoms without spin, in a cell whose volume the potential had set, and HSE06 was run on the result. A gap lies between a cell's highest filled and lowest empty levels at Γ, so tail and defect states count. The formation energy is from the elements' crystals and O₂ and N₂ molecules, with no correction. The quench is many orders of magnitude faster than any real melt's, and the glass has no hydrogen or pores, so a deposited film may be denser or lighter. This composition may crystallise, unmix or lose nitrogen when it is really melted.", "check_against_measurements": "None of these values has been checked against measurements.", "atoms_in_the_cell": {"Al": 7, "N": 5, "O": 47, "Si": 17, "Ta": 4}, "shows_crystalline_order": false, "formation_energy_ev_per_atom": -2.722, "r2scan_gap_ev": 2.116, "hse06_gap_ev": 3.169, "relaxation": {"converged": true, "steps": 6, "energy_change_ev": -0.223, "largest_force_left_ev_per_angstrom": 0.057}, "structure_from_the_learned_potential": {"cubic_cell_side_angstrom": 10.466, "positions_angstrom": {"Al": [[3.689, 4.766, 7.951], [7.649, 7.571, 10.011], [3.121, 6.721, 2.612], [5.758, 5.996, 0.823], [3.271, 1.71, 2.597], [0.404, 3.173, 8.897], [8.666, 5.455, 7.853]], "N": [[2.364, 8.394, 3.082], [0.364, 3.796, 0.21], [2.155, 8.826, 6.162], [8.311, 7.261, 8.321], [5.761, 4.217, 0.292]], "O": [[5.928, 9.047, 3.222], [4.289, 9.286, 5.259], [4.197, 3.217, 7.31], [3.718, 6.987, 4.533], [7.038, 0.638, 4.599], [7.362, 0.368, 2.125], [2.549, 0.341, 1.801], [9.654, 1.932, 8.622], [4.854, 1.089, 3.15], [6.813, 8.302, 5.841], [9.981, 1.931, 4.931], [1.09, 6.277, 9.937], [1.835, 2.405, 8.286], [8.56, 5.874, 3.554], [2.072, 2.27, 3.83], [7.84, 10.393, 8.059], [10.016, 6.15, 1.457], [9.673, 1.277, 0.993], [4.621, 8.799, 7.825], [9.845, 9.002, 6.455], [6.24, 5.958, 4.509], [4.778, 6.62, 2.109], [10.317, 4.563, 7.712], [0.393, 6.684, 6.284], [7.723, 2.195, 6.903], [0.662, 4.238, 5.119], [5.833, 7.354, 9.91], [8.439, 9.059, 0.046], [3.615, 3.004, 1.5], [3.524, 0.619, 7.319], [8.257, 3.459, 1.059], [10.256, 3.228, 2.779], [7.922, 4.599, 9.136], [7.466, 3.61, 4.379], [0.99, 8.357, 8.445], [4.711, 6.187, 7.84], [8.681, 8.284, 2.571], [8.219, 5.328, 6.186], [7.156, 2.107, 9.519], [3.365, 4.525, 9.678], [7.509, 6.536, 1.057], [3.28, 7.671, 9.681], [0.158, 9.911, 2.549], [1.34, 8.736, 0.575], [4.172, 2.018, 9.6], [2.027, 5.611, 1.878], [2.339, 5.198, 6.985]], "Si": [[7.671, 5.219, 4.71], [7.26, 3.605, 10.228], [0.83, 5.352, 0.802], [8.736, 6.721, 2.201], [1.664, 7.763, 9.801], [3.408, 2.067, 8.137], [1.646, 9.522, 2.003], [4.212, 3.411, 0.076], [0.742, 8.172, 6.854], [2.87, 8.438, 4.665], [6.164, 0.22, 3.224], [0.649, 2.917, 4.128], [3.616, 9.584, 6.81], [9.79, 2.9, 1.235], [4.606, 7.462, 8.783], [8.14, 1.533, 8.379], [0.858, 5.115, 6.482]], "Ta": [[8.127, 8.748, 7.166], [8.967, 10.004, 1.56], [8.121, 2.056, 5.132], [5.6, 7.718, 4.48]]}}, "structure_relaxed_by_dft": {"cubic_cell_side_angstrom": 10.466, "positions_angstrom": {"Al": [[3.724, 4.746, 7.923], [7.624, 7.604, 10.031], [3.114, 6.73, 2.592], [5.752, 5.983, 0.855], [3.255, 1.724, 2.579], [0.436, 3.153, 8.911], [8.672, 5.44, 7.859]], "N": [[2.349, 8.396, 3.087], [0.378, 3.784, 0.215], [2.154, 8.819, 6.165], [8.289, 7.306, 8.319], [5.745, 4.225, 0.295]], "O": [[5.938, 9.035, 3.272], [4.271, 9.313, 5.258], [4.229, 3.191, 7.305], [3.731, 7.006, 4.557], [7.045, 0.621, 4.641], [7.358, 0.369, 2.169], [2.558, 0.335, 1.789], [9.664, 1.92, 8.676], [4.846, 1.065, 3.16], [6.79, 8.29, 5.866], [9.925, 1.909, 4.892], [1.049, 6.272, 9.904], [1.859, 2.43, 8.262], [8.605, 5.853, 3.545], [2.038, 2.237, 3.818], [7.854, 10.399, 8.063], [10.029, 6.165, 1.448], [9.619, 1.297, 0.997], [4.622, 8.774, 7.813], [9.829, 8.962, 6.433], [6.27, 5.986, 4.477], [4.785, 6.647, 2.139], [10.319, 4.558, 7.717], [0.396, 6.663, 6.279], [7.766, 2.232, 6.944], [0.654, 4.208, 5.129], [5.821, 7.349, 9.911], [8.461, 9.077, 0.039], [3.594, 3.038, 1.515], [3.519, 0.608, 7.337], [8.252, 3.486, 1.06], [10.236, 3.251, 2.779], [7.919, 4.608, 9.141], [7.477, 3.627, 4.372], [0.977, 8.349, 8.434], [4.753, 6.168, 7.808], [8.666, 8.287, 2.556], [8.216, 5.362, 6.181], [7.145, 2.12, 9.529], [3.381, 4.522, 9.65], [7.509, 6.539, 1.053], [3.269, 7.602, 9.633], [0.162, 9.909, 2.502], [1.389, 8.707, 0.569], [4.148, 2.021, 9.621], [2.044, 5.631, 1.828], [2.351, 5.192, 6.982]], "Si": [[7.692, 5.23, 4.697], [7.24, 3.623, 10.243], [0.834, 5.35, 0.775], [8.75, 6.724, 2.194], [1.666, 7.743, 9.778], [3.428, 2.072, 8.143], [1.652, 9.525, 1.982], [4.189, 3.417, 0.076], [0.745, 8.143, 6.852], [2.866, 8.455, 4.66], [6.164, 0.221, 3.261], [0.629, 2.905, 4.117], [3.62, 9.587, 6.821], [9.777, 2.92, 1.237], [4.611, 7.427, 8.757], [8.155, 1.548, 8.421], [0.873, 5.088, 6.49]], "Ta": [[8.127, 8.766, 7.164], [8.967, 10.021, 1.564], [8.094, 2.08, 5.158], [5.585, 7.712, 4.514]]}}, "run_times": ["a learned potential's quench at 7 K/ps in LAMMPS, 4 melts to a run, 4 runs (399 to 401 atoms): 2,999 to 4,871 s each on 4 vCPUs (AMD EPYC).", "a learned potential's quench of 6 small cells in LAMMPS (80 atoms): 181 s on 4 vCPUs (AMD EPYC).", "r²SCAN relaxation, 6 runs (80 to 81 atoms): 26 to 69 s each on 16 vCPUs (AMD EPYC, Intel Xeon).", "r²SCAN single point, 6 runs (80 to 81 atoms): 7 to 16 s each on 16 vCPUs (AMD EPYC, Intel Xeon).", "HSE06 single point, 6 runs (80 to 81 atoms): 14 to 23 s each on 16 vCPUs (AMD EPYC, Intel Xeon)."]}